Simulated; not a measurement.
{"formula": "Y16Mg3Ir4Al", "space_group": "R3m", "property": "orbital make-up of the electronic states", "method": {"name": "r²SCAN, with Löwdin's projections of the states", "program": "our DFT code", "known_error": "In our tests on 61 crystals, our DFT code and VASP agreed within 0.05 eV on a centre and 1 point on a share nine times in ten, but another choice of orbitals often changes a share by 10 to 60% of itself, and typically moves a centre by 0.1 eV, or by 0.3 for an early metal's d and 0.7 for a metal's p."}, "notes": ["Our DFT code projects the states on free atoms' orbitals, made orthogonal by Löwdin's method, and our own script averages over energy, so counts and shares are approximate.", "A shell's centre is the mean energy of the middle 80% of its filled states, over all its element's atoms, and its marks are the means around their 10% and 90% points. Its count includes its share of the bonds, so a formally empty shell has one too.", "Energies are from the Fermi level, and states are counted down to −12 eV, or −17 for Y 4d and Al 3p. A shell may have gaps between its marks, so its centre is a mean and needn't be a level. Weight in a distant band can pull a mark far out, and the centre too.", "Densities of states are of both spins, and are converged to about 5%, except beside narrow peaks and in dips. Those at the Fermi level are averaged over about 0.1 eV, so beside a steep edge they take in its tail.", "The rest of the states lies in shells that aren't named, such as most elements' outer s, or in no orbital, as between the atoms. Most metals' empty p shells aren't projected on, so their neighbours' counts and shares take in part of that weight.", "The d shell of Y is wide enough to take in part of the neighbours' states, so its weight in the filled states and at the Fermi level can be too high.", "These states are calculated without spin–orbit coupling, which would split Ir 5d."], "caution": "The crystal's structure or ground state is in some doubt; see the notes after the results.", "values": {"filled_shells": {"Y 4d": {"electrons_per_atom": 2.1, "centre_eV": -1.54, "lower_mark_eV": -3.4, "upper_mark_eV": -0.2}, "Ir 5d": {"electrons_per_atom": 8.1, "centre_eV": -2.77, "lower_mark_eV": -3.3, "upper_mark_eV": -1.9}, "Al 3p": {"electrons_per_atom": 2.9, "centre_eV": -1.73, "lower_mark_eV": -3.7, "upper_mark_eV": -0.5}}, "states_at_the_fermi_level_per_eV_per_atom": 0.84, "mean_states_per_eV_per_atom_in_ranges_from_the_fermi_level": {"−1.5 to 0 eV": 0.72, "−0.3 to 0 eV": 0.96, "0 to 0.3 eV": 0.81, "0 to 1.5 eV": 0.9}, "shares_at_the_fermi_level_percent": {"Y 4d": 75, "Ir 5d": 4, "Al 3p": 2, "the rest": 19}, "states_at_the_fermi_level_per_eV_per_atom_of_its_element": {"Y 4d": 0.94, "Ir 5d": 0.18, "Al 3p": 0.39}}, "structure": {"cell": {"a": 9.736, "c": 23.644}, "sites": [["Y", "3a", 0, 0, 0], ["Y", "9b", 0.1237, 0.8763, 0.6583], ["Y", "9b", 0.1281, 0.8719, 0.4079], ["Y", "9b", 0.2036, 0.7964, 0.7933], ["Y", "9b", 0.2077, 0.7923, 0.1982], ["Y", "9b", 0.2077, 0.7923, 0.9488], ["Mg", "9b", 0.2297, 0.7703, 0.5356], ["Ir", "3a", 0, 0, 0.2038], ["Ir", "9b", 0.1464, 0.8536, 0.0591], ["Al", "3a", 0, 0, 0.7625]], "relaxed_in": "r²SCAN", "starting_structure": "a guess, made by putting other elements into another crystal's structure, and relaxing or resizing it with learned potentials"}, "ground_state": {"method": "r²SCAN", "program": "our DFT code", "energy_above_hull_meV_per_atom": 0, "magnetic_order": "ferromagnetic", "kind_of_order_is_decided_in_this_method": false}, "notes_on_the_results": {"notes": ["Within 1.5 eV of the Fermi level the density of states, per eV and atom and averaged over about 0.1 eV, is highest (1.22) at +0.50 eV. It stays above half of that from −0.78 to +1.28 eV. Within 1.5 eV of the Fermi level it is lowest (0.38) at −1.15 eV.", "The remaining notes are on the crystal's structure and ground state.", "The magnetic order is undecided, since the lowest states are too close to rank with confidence. DFT often gives a metal weak moments that the real one lacks, so this one's may not be real."]}, "run_times": {"this_property": ["Our DFT code, r²SCAN single point with density of states (24 atoms, 5×5×5 k-mesh, 9×9×9 k-mesh for the density of states, spin-polarised): 6.1 min on 16 vCPUs (AMD EPYC)."]}}